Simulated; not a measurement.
{"material": "amorphous Ta₄₅Si₄₁Mg₁₄ oxynitride with 33% N", "family": "silicate, aluminate and oxynitride glasses", "design": {"Al": 0, "Mg": 14, "Sr": 0, "La": 0, "Y": 0, "Sc": 0, "Ta": 45, "Ti": 0, "nitrogen": 33}, "nominal_atomic_percent": {"Ta": 16.13, "Si": 14.7, "Mg": 5.02, "O": 42.98, "N": 21.17}, "method": "One small cell of this glass, which a learned potential quenched from the melt. r²SCAN in the DFT code relaxed the atoms without spin, in a cell whose volume the potential had set, and HSE06 was run on the result. A gap lies between a cell's highest filled and lowest empty levels at Γ, so tail and defect states count. The formation energy is from the elements' crystals and O₂ and N₂ molecules, with no correction. The quench is many orders of magnitude faster than any real melt's, and the glass has no hydrogen or pores, so a deposited film may be denser or lighter. This composition may crystallise, unmix or lose nitrogen when it is really melted.", "check_against_measurements": "None of these values has been checked against measurements.", "atoms_in_the_cell": {"Mg": 4, "N": 17, "O": 35, "Si": 12, "Ta": 13}, "shows_crystalline_order": false, "formation_energy_ev_per_atom": -2.239, "r2scan_gap_ev": 2.462, "hse06_gap_ev": 3.298, "relaxation": {"converged": true, "steps": 9, "energy_change_ev": -0.346, "largest_force_left_ev_per_angstrom": 0.063}, "structure_from_the_learned_potential": {"cubic_cell_side_angstrom": 10.361, "positions_angstrom": {"Mg": [[9.498, 8.258, 6.699], [1.018, 10.1, 5.661], [2.665, 1.086, 0.566], [4.07, 2.609, 9.154]], "N": [[8.888, 10.214, 9.687], [7.3, 0.054, 3.508], [4.758, 8.15, 0.812], [6.742, 7.364, 3.081], [7.568, 2.458, 4.924], [9.993, 3.35, 3.554], [6.228, 2.282, 2.336], [2.279, 6.678, 10.034], [3.114, 9.923, 6.288], [9.8, 2.063, 9.381], [7.269, 7.899, 0.341], [4.069, 6.244, 2.35], [5.616, 9.107, 8.729], [4.652, 4.257, 4.476], [8.619, 1.365, 1.739], [2.164, 3.053, 6.064], [4.239, 4.157, 7.68]], "O": [[9.44, 3.462, 6.775], [5.74, 5.799, 10.025], [10.026, 8.579, 1.119], [8.04, 8.15, 7.987], [2.152, 10.206, 3.847], [4.167, 1.495, 4.68], [10.092, 10.184, 7.267], [6.24, 0.073, 0.788], [1.532, 7.552, 2.627], [4.026, 2.612, 0.909], [2.196, 4.601, 3.175], [0.537, 5.051, 8.547], [7.99, 1.398, 7.438], [2.155, 2.823, 9.676], [4.972, 1.673, 7.217], [0.6, 5.419, 5.151], [0.709, 0.751, 1.126], [4.673, 9.328, 3.999], [6.116, 9.031, 6.27], [8.159, 7.734, 5.112], [2.528, 9.462, 1.234], [2.003, 6.622, 7.246], [7.493, 5.13, 4.304], [6.065, 4.591, 1.906], [5.971, 3.28, 9.851], [9.97, 10.048, 3.591], [10.357, 7.535, 8.721], [0.01, 1.481, 5.213], [0.732, 8.05, 5.533], [7.032, 3.915, 7.269], [0.206, 4.462, 1.032], [5.986, 6.601, 7.436], [2.988, 6.429, 4.877], [3.515, 0.603, 9.185], [9.353, 6.337, 3.026]], "Si": [[8.027, 6.614, 3.916], [6.468, 8.138, 7.616], [1.588, 6.688, 5.677], [9.598, 1.007, 0.424], [3.565, 10.338, 4.679], [7.946, 2.783, 6.579], [5.506, 3.197, 1.07], [3.53, 5.402, 3.72], [7.005, 0.825, 1.994], [1.3, 6.52, 8.701], [5.968, 9.008, 0.034], [9.24, 0.765, 8.269]], "Ta": [[5.806, 4.89, 8.356], [4.363, 10.315, 7.684], [0.933, 9.376, 2.398], [2.963, 7.498, 1.193], [0.556, 3.616, 9.731], [6.395, 3.649, 3.799], [9.012, 1.426, 3.76], [4.011, 3.026, 6.015], [6.506, 8.915, 4.319], [5.826, 6.616, 1.437], [0.421, 3.381, 5.468], [8.971, 8.325, 9.929], [0.347, 4.966, 2.885]]}}, "structure_relaxed_by_dft": {"cubic_cell_side_angstrom": 10.361, "positions_angstrom": {"Mg": [[9.504, 8.223, 6.685], [1.066, 10.07, 5.722], [2.661, 1.098, 0.64], [4.046, 2.654, 9.191]], "N": [[8.895, 10.226, 9.689], [7.325, 0.057, 3.516], [4.775, 8.182, 0.798], [6.745, 7.369, 3.067], [7.56, 2.453, 4.911], [9.978, 3.337, 3.558], [6.226, 2.286, 2.351], [2.239, 6.73, 10.044], [3.147, 9.89, 6.322], [9.832, 2.048, 9.338], [7.304, 7.877, 0.31], [4.054, 6.251, 2.312], [5.63, 9.145, 8.702], [4.627, 4.246, 4.475], [8.635, 1.389, 1.736], [2.141, 3.08, 6.144], [4.236, 4.178, 7.692]], "O": [[9.433, 3.454, 6.773], [5.656, 5.784, 10.037], [10.05, 8.586, 1.082], [8.059, 8.218, 7.982], [2.148, 10.191, 3.89], [4.118, 1.501, 4.756], [10.116, 10.165, 7.252], [6.266, 0.075, 0.781], [1.517, 7.556, 2.608], [4.058, 2.562, 0.908], [2.184, 4.606, 3.136], [0.557, 5.04, 8.541], [8.002, 1.366, 7.404], [2.146, 2.902, 9.748], [4.874, 1.686, 7.288], [0.618, 5.409, 5.127], [0.711, 0.766, 1.137], [4.682, 9.348, 3.989], [6.172, 8.994, 6.215], [8.21, 7.727, 5.09], [2.535, 9.497, 1.292], [2.045, 6.576, 7.23], [7.491, 5.15, 4.315], [6.054, 4.596, 1.933], [5.974, 3.3, 9.84], [9.949, 10.038, 3.59], [10.35, 7.508, 8.661], [0.0, 1.5, 5.2], [0.757, 8.039, 5.549], [6.997, 3.869, 7.244], [0.125, 4.409, 1.034], [6.046, 6.596, 7.467], [2.989, 6.446, 4.829], [3.351, 0.596, 9.217], [9.362, 6.296, 3.005]], "Si": [[8.041, 6.628, 3.893], [6.485, 8.153, 7.599], [1.615, 6.681, 5.666], [9.619, 1.019, 0.416], [3.568, 10.325, 4.716], [7.935, 2.76, 6.57], [5.53, 3.187, 1.064], [3.525, 5.403, 3.682], [7.008, 0.834, 2.004], [1.315, 6.529, 8.676], [6.016, 9.006, 0.005], [9.258, 0.746, 8.244]], "Ta": [[5.807, 4.881, 8.363], [4.277, 10.339, 7.777], [0.955, 9.354, 2.41], [2.973, 7.531, 1.187], [0.527, 3.625, 9.718], [6.402, 3.679, 3.805], [9.026, 1.385, 3.757], [3.988, 3.044, 6.027], [6.496, 8.901, 4.296], [5.824, 6.626, 1.393], [0.428, 3.4, 5.488], [8.994, 8.324, 9.905], [0.325, 4.919, 2.859]]}}, "run_times": ["a learned potential's quench at 7 K/ps in LAMMPS, 4 melts to a run, 4 runs (402 atoms): 2,648 to 3,746 s each on 4 vCPUs (AMD EPYC, Intel Xeon).", "a learned potential's quench of 6 small cells in LAMMPS (81 atoms): 254 s on 4 vCPUs (AMD EPYC).", "r²SCAN relaxation, 6 runs (78 to 81 atoms): 44 to 176 s each on 16 vCPUs (AMD EPYC, Intel Xeon).", "r²SCAN single point, 6 runs (78 to 81 atoms): 6 to 12 s each on 16 vCPUs (AMD EPYC, Intel Xeon).", "HSE06 single point, 6 runs (78 to 81 atoms): 12 to 34 s each on 16 vCPUs (AMD EPYC, Intel Xeon)."]}